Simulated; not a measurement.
{"material": "P4₃2₁2 ZnP₂(001) on Fm-3m CdO(100)", "family": "junctions of semiconductors and insulators", "design": {"substrate": "CdO", "film": "ZnP2", "fit": 1}, "method": "One abrupt interface between two stoichiometric slabs in vacuum, at 0 K, with the film strained to the substrate. Indices are on the axes of each space group's standard setting. Each crystal was relaxed beforehand in r²SCAN+rVV10 in VASP. The learned potential PET-MAD ranked its faces and endings, and with D3 chose the arrangement, and but for magnetic metals and some other magnets set the film's thinning and inner displacements and each slab's far face, which DFT holds as they are. r²SCAN+rVV10 in our DFT code (PAW, 480 eV, dipole correction) relaxed up to 6 Å on each side of the interface, and the same atoms of each slab alone, for up to three pairs of endings. The values are those of the pair with the highest work of separation less the cost of its two cuts, which is the potential's less what the bare slabs gain in DFT. Band edges are those of the unstrained bulk crystals in HSE06, plus any spin–orbit shift from r²SCAN in VASP, lined up by the atoms' potentials in each slab's middle, and followed to the interface along any field there.", "check_against_measurements": {"summary": "The valence offsets were compared with published measurements on 103 pairs, whatever face was measured, and the conduction offsets on 40, many of them derived from measured gaps. They were 0.91 and 0.93 eV off (root mean square). Half of the valence offsets were within 0.38 eV, but 19 missed by over 1 eV, and the worst by 3.9 eV. Sorted afterwards, those with a face that is said to be made neutral by a partly filled plane, or with a warning of a field, did no better than predicting no change, and those with a gap of over 6 eV were about 1.2 eV off. The work and the dipole are unchecked. About a fifth of the library was added after this comparison: most of its magnets, ordered alloys and semimetals, every crystal of over 24 atoms, and those with Pr, Nd or a noble gas.", "properties": {"valence offset": {"bar": "missed, with a mean error in a change of 0.92 eV, against a bar of 0.35 and 1.76 for predicting no change", "least_change_taken_as_resolved": "0.95 eV"}, "conduction offset": {"bar": "missed, with a mean error in a change of 0.70 eV, against a bar of 0.35 and 1.42 for predicting no change", "least_change_taken_as_resolved": "0.95 eV"}}}, "known_limit": "Our DFT code often warns that a k-mesh, which is shifted off Γ, lacks the crystal's symmetry. For 107 bulk crystals with that warning, the HSE06 gaps were within 0.1 eV of VASP's. Its effect on the slabs is untested.", "warnings": ["Nothing tests how far the two crystals would react in time, or whether this interface could be grown. Other faces, endings or oxygen contents can give very different values."], "caution": "Some of these results are doubtful; see the notes after them.", "substrate": {"formula": "CdO", "space_group": "Fm-3m", "lattice_lengths_A": [4.706, 4.706, 4.706], "face": "(100)", "cells_in_the_ending": 1, "outer_planes_before_relaxing": "CdO, CdO at 2.4 Å", "on_the_relaxed_bare_face": "each element's outermost atom lies at a depth of 0.0 Å for O and 0.0 Å for Cd", "hse06_gap_eV": 0.88, "r2scan_rvv10_gap_without_spin_orbit_coupling_eV": 0.06, "spin_orbit_coupling_included": true, "bare_ionisation_energy_eV": 5.72, "bare_electron_affinity_eV": 4.84}, "film": {"formula": "ZnP2", "space_group": "P4_32_12", "lattice_lengths_A": [5.037, 5.037, 18.366], "face": "(001)", "cells_in_the_ending": 1, "outer_planes_before_relaxing": "ZnP, P₂ at 1.4 Å, ZnP at 2.7 Å", "on_the_relaxed_bare_face": "each element's outermost atom lies at a depth of 0.0 Å for P and 0.5 Å for Zn", "note": "The lattice lengths are the unstrained crystal's, and the bare levels the strained film's.", "hse06_gap_eV": 2.12, "r2scan_rvv10_gap_without_spin_orbit_coupling_eV": 1.59, "spin_orbit_coupling_included": true, "bare_ionisation_energy_eV": 5.48, "bare_electron_affinity_eV": 3.35}, "fit": "2 cells of ZnP₂(001) on 5 of CdO(100), with [1-10] along [01-3], in 55.4 Å² and 148 atoms; the film is strained by +4.5% and +4.5% in the plane and −3.1% along its normal", "values": {"valence_offset_eV": 0.99, "conduction_offset_eV": 2.24, "work_of_separation_J_per_m2": 0.77, "shortest_distance_across_A": 2.02, "interface_dipole_eV": 0.75, "alignment": "a broken gap (type III), with the lower conduction edge in CdO and the higher valence edge in ZnP₂"}, "standard_errors": {"valence_offset_eV": 0.2, "conduction_offset_eV": 0.2, "interface_dipole_eV": 0.2}, "definitions": {"valence_offset_eV": "The film's valence edge less the substrate's.", "conduction_offset_eV": "The film's conduction edge less the substrate's.", "work_of_separation_J_per_m2": "The energy to part the interface into two relaxed slabs, with the film still strained.", "shortest_distance_across_A": "The shortest distance between an atom of the substrate and one of the film.", "interface_dipole_eV": "How far joining raises the film's levels against the substrate's, from where a common vacuum level puts them.", "standard_errors": "Rough allowances for tied endings, a field in a slab, charge in r²SCAN's bands or a semimetal's gap on the k-mesh. They aren't statistical, and leave out the method's own error."}, "search": ["the learned potential PET-MAD, with D3's dispersion, relaxed 32 placings, and has a work of separation of 0.85 J/m² for this one", "CdO ends, before relaxing and in one cell of its face, in CdO, CdO at 2.4 Å", "ZnP₂ ends, before relaxing and in one cell of its face, in ZnP, P₂ at 1.4 Å, ZnP at 2.7 Å", "ZnP₂ is chiral, and the search may have laid it in either hand"], "other_endings": [], "bonding": "shortest distance across 2.02 Å (Zn–O, the film's atom first); contacts within 1.17 times their covalent radii and 0.7 Å of both atoms' shortest: Zn–O 3.6 per nm² at 2.02–2.07 Å, P–Cd 3.6 per nm² at 2.56–2.83 Å", "structure": {"cell_A": [[3.327, 6.655, 0.0], [-6.655, 3.327, 0.0], [0.0, 0.0, 53.76]], "symbols": "Cd O Cd O Cd O Cd O Cd O Cd O Cd O Cd O Cd O Cd O Cd O Cd O Cd O Cd O Cd O Cd O Cd O Cd O Cd O Cd O Cd O Cd O Cd O Cd O Cd O Cd O Cd O Cd O Cd O Cd O Cd O Cd O Cd O Cd O Cd O Cd O Cd O Cd O Cd O Cd O Cd O Cd O Cd O Cd O Cd O Cd O Cd O Cd O Cd O Cd O Zn P P P P Zn Zn P P P P Zn Zn P P P P Zn Zn P P P P Zn Zn P P P P Zn Zn P P P P Zn Zn P P P P Zn Zn P P P P Zn", "substrate_atoms": 100, "positions_from_the_learned_potential_A": [[-1.66, 4.99, 7.2], [-3.33, 3.33, 7.19], [-3.33, 3.33, 9.52], [-1.67, 4.99, 9.53], [-1.66, 4.99, 11.86], [-3.33, 3.33, 11.86], [-3.33, 3.33, 14.21], [-1.66, 4.99, 14.21], [-1.66, 4.99, 16.57], [-3.33, 3.33, 16.57], [-3.33, 3.33, 18.92], [-1.66, 4.99, 18.92], [-1.66, 4.99, 21.27], [-3.33, 3.33, 21.27], [-3.33, 3.33, 23.62], [-1.66, 4.99, 23.62], [-1.67, 4.98, 25.96], [-3.27, 3.32, 25.94], [-3.36, 3.22, 28.24], [-1.82, 4.89, 28.79], [-1.66, 8.32, 7.2], [-3.33, 6.65, 7.19], [-3.33, 6.65, 9.52], [-1.67, 8.32, 9.53], [-1.66, 8.32, 11.86], [-3.33, 6.65, 11.86], [-3.33, 6.65, 14.21], [-1.66, 8.32, 14.21], [-1.66, 8.32, 16.57], [-3.33, 6.65, 16.57], [-3.33, 6.65, 18.92], [-1.66, 8.32, 18.92], [-1.66, 8.32, 21.27], [-3.33, 6.65, 21.27], [-3.33, 6.65, 23.62], [-1.66, 8.32, 23.62], [-1.67, 8.32, 25.92], [-3.32, 6.65, 25.99], [-3.36, 6.68, 28.3], [-1.75, 8.33, 28.18], [-4.99, 4.99, 7.2], [-3.33, 9.98, 7.19], [3.32, 6.65, 9.52], [-5.0, 4.99, 9.53], [-4.99, 4.99, 11.86], [0.0, 0.0, 11.86], [0.0, 0.0, 14.21], [-4.99, 4.99, 14.21], [-4.99, 4.99, 16.57], [0.0, 0.0, 16.57], [0.0, 0.0, 18.92], [-4.99, 4.99, 18.92], [-4.99, 4.99, 21.27], [0.0, 0.0, 21.27], [0.0, 0.0, 23.62], [-4.99, 4.99, 23.62], [-5.0, 5.0, 25.9], [3.26, 6.63, 25.94], [-6.6, 3.4, 28.24], [-4.92, 4.92, 28.1], [1.66, 4.99, 7.2], [-0.0, 3.33, 7.19], [-0.0, 3.33, 9.52], [1.66, 4.99, 9.53], [1.66, 4.99, 11.86], [-0.0, 3.33, 11.86], [-0.0, 3.33, 14.21], [1.66, 4.99, 14.21], [1.66, 4.99, 16.57], [-0.0, 3.33, 16.57], [-0.0, 3.33, 18.92], [1.66, 4.99, 18.92], [1.66, 4.99, 21.27], [-0.0, 3.33, 21.27], [-0.0, 3.33, 23.62], [1.66, 4.99, 23.62], [1.66, 4.99, 25.95], [0.02, 3.43, 26.13], [0.04, 3.28, 28.5], [1.79, 5.12, 28.76], [-1.66, 1.66, 7.2], [-0.0, 6.65, 7.19], [-0.0, 6.65, 9.52], [-1.67, 1.66, 9.53], [-1.66, 1.66, 11.86], [-0.0, 6.65, 11.86], [-0.0, 6.65, 14.21], [-1.66, 1.66, 14.21], [-1.66, 1.66, 16.57], [-0.0, 6.65, 16.57], [-0.0, 6.65, 18.92], [-1.66, 1.66, 18.92], [-1.66, 1.66, 21.27], [-0.0, 6.65, 21.27], [-0.0, 6.65, 23.62], [-1.66, 1.66, 23.62], [-1.64, 1.68, 25.97], [-0.02, 6.59, 26.09], [-0.07, 6.71, 28.34], [-1.61, 1.71, 28.27], [0.29, 2.78, 46.14], [-3.41, 8.85, 46.57], [-6.28, 3.92, 45.29], [-2.97, 2.48, 45.23], [-4.36, 3.72, 44.08], [-1.63, 0.9, 43.96], [-4.86, 2.52, 42.12], [-0.97, 2.0, 41.99], [-2.8, 2.34, 40.84], [-6.28, 3.97, 40.8], [2.45, 5.9, 39.65], [-4.72, 5.32, 39.52], [-2.99, 8.77, 37.68], [0.85, 2.68, 37.55], [-6.14, 4.18, 36.39], [-2.78, 2.37, 36.35], [-1.4, 1.1, 35.18], [-4.14, 3.91, 35.04], [-0.94, 2.22, 33.13], [-4.78, 2.87, 33.02], [-2.95, 2.52, 31.83], [-6.15, 4.14, 31.74], [-4.94, 5.68, 30.74], [2.05, 5.84, 30.61], [-1.37, 7.77, 46.14], [-1.75, 3.86, 46.57], [-1.29, 5.58, 45.29], [2.02, 4.15, 45.23], [0.63, 5.38, 44.08], [-3.3, 5.89, 43.96], [0.13, 4.18, 42.12], [-2.64, 6.99, 41.99], [-4.46, 7.33, 40.84], [-1.28, 5.63, 40.8], [-2.54, 4.24, 39.65], [0.27, 6.99, 39.52], [-1.33, 3.78, 37.68], [-0.81, 7.67, 37.55], [-1.15, 5.84, 36.39], [-4.44, 7.36, 36.35], [-3.05, 6.1, 35.21], [0.85, 5.58, 35.11], [-2.55, 7.38, 33.3], [0.14, 4.41, 33.23], [2.0, 4.06, 32.15], [-1.14, 5.89, 32.07], [0.09, 7.17, 30.88], [-2.6, 4.74, 30.59]], "relaxed_positions_A": [[-1.66, 4.99, 7.2], [-3.33, 3.33, 7.19], [-3.33, 3.33, 9.52], [-1.67, 4.99, 9.53], [-1.66, 4.99, 11.86], [-3.33, 3.33, 11.86], [-3.33, 3.33, 14.21], [-1.66, 4.99, 14.21], [-1.66, 4.99, 16.57], [-3.33, 3.33, 16.57], [-3.33, 3.33, 18.92], [-1.66, 4.99, 18.92], [-1.66, 4.99, 21.27], [-3.33, 3.33, 21.27], [-3.33, 3.33, 23.62], [-1.66, 4.99, 23.62], [-1.68, 4.97, 26.0], [-3.28, 3.31, 25.91], [-3.38, 3.19, 28.24], [-1.82, 4.87, 28.69], [-1.66, 8.32, 7.2], [-3.33, 6.65, 7.19], [-3.33, 6.65, 9.52], [-1.67, 8.32, 9.53], [-1.66, 8.32, 11.86], [-3.33, 6.65, 11.86], [-3.33, 6.65, 14.21], [-1.66, 8.32, 14.21], [-1.66, 8.32, 16.57], [-3.33, 6.65, 16.57], [-3.33, 6.65, 18.92], [-1.66, 8.32, 18.92], [-1.66, 8.32, 21.27], [-3.33, 6.65, 21.27], [-3.33, 6.65, 23.62], [-1.66, 8.32, 23.62], [-1.67, 8.31, 25.92], [-3.32, 6.64, 25.97], [-3.37, 6.67, 28.3], [-1.78, 8.32, 28.15], [-4.99, 4.99, 7.2], [-3.33, 9.98, 7.19], [3.32, 6.65, 9.52], [-5.0, 4.99, 9.53], [-4.99, 4.99, 11.86], [0.0, 0.0, 11.86], [0.0, 0.0, 14.21], [-4.99, 4.99, 14.21], [-4.99, 4.99, 16.57], [0.0, 0.0, 16.57], [0.0, 0.0, 18.92], [-4.99, 4.99, 18.92], [-4.99, 4.99, 21.27], [0.0, 0.0, 21.27], [0.0, 0.0, 23.62], [-4.99, 4.99, 23.62], [-5.0, 5.0, 25.89], [3.26, 6.62, 25.91], [-6.6, 3.41, 28.24], [-4.9, 4.89, 28.06], [1.66, 4.99, 7.2], [-0.0, 3.33, 7.19], [-0.0, 3.33, 9.52], [1.66, 4.99, 9.53], [1.66, 4.99, 11.86], [0.0, 3.33, 11.86], [0.0, 3.33, 14.21], [1.66, 4.99, 14.21], [1.66, 4.99, 16.57], [0.0, 3.33, 16.57], [0.0, 3.33, 18.92], [1.66, 4.99, 18.92], [1.66, 4.99, 21.27], [0.0, 3.33, 21.27], [0.0, 3.33, 23.62], [1.66, 4.99, 23.62], [1.66, 4.99, 26.0], [0.03, 3.42, 26.09], [0.04, 3.27, 28.57], [1.77, 5.12, 28.67], [-1.66, 1.66, 7.2], [-0.0, 6.65, 7.19], [-0.0, 6.65, 9.52], [-1.67, 1.66, 9.53], [-1.66, 1.66, 11.86], [0.0, 6.65, 11.86], [0.0, 6.65, 14.21], [-1.66, 1.66, 14.21], [-1.66, 1.66, 16.57], [0.0, 6.65, 16.57], [0.0, 6.65, 18.92], [-1.66, 1.66, 18.92], [-1.66, 1.66, 21.27], [0.0, 6.65, 21.27], [0.0, 6.65, 23.62], [-1.66, 1.66, 23.62], [-1.63, 1.68, 25.97], [-0.03, 6.59, 26.06], [-0.09, 6.69, 28.33], [-1.6, 1.72, 28.23], [0.32, 2.79, 46.12], [-3.39, 8.86, 46.56], [-6.26, 3.92, 45.28], [-2.94, 2.49, 45.22], [-4.34, 3.72, 44.06], [-1.61, 0.9, 43.95], [-4.83, 2.52, 42.11], [-0.95, 2.0, 41.98], [-2.77, 2.34, 40.82], [-6.25, 3.97, 40.78], [2.48, 5.91, 39.63], [-4.7, 5.33, 39.51], [-2.97, 8.78, 37.66], [0.88, 2.68, 37.53], [-6.12, 4.18, 36.38], [-2.75, 2.37, 36.34], [-1.37, 1.11, 35.16], [-4.12, 3.94, 35.02], [-0.92, 2.24, 33.11], [-4.76, 2.9, 32.97], [-2.94, 2.53, 31.78], [-6.16, 4.13, 31.68], [-4.97, 5.72, 30.7], [2.04, 5.85, 30.58], [-1.35, 7.78, 46.12], [-1.72, 3.87, 46.56], [-1.26, 5.59, 45.28], [2.05, 4.15, 45.22], [0.65, 5.39, 44.06], [-3.27, 5.89, 43.95], [0.16, 4.19, 42.11], [-2.61, 7.0, 41.98], [-4.44, 7.33, 40.82], [-1.26, 5.64, 40.78], [-2.52, 4.24, 39.63], [0.29, 6.99, 39.51], [-1.3, 3.79, 37.66], [-0.78, 7.67, 37.53], [-1.13, 5.85, 36.38], [-4.42, 7.36, 36.34], [-3.02, 6.13, 35.19], [0.88, 5.6, 35.1], [-2.51, 7.38, 33.26], [0.17, 4.43, 33.21], [2.02, 4.06, 32.1], [-1.13, 5.87, 32.03], [0.09, 7.17, 30.84], [-2.59, 4.72, 30.55]], "largest_force_eV_per_A": 0.07}, "notes_on_the_results": {"warnings": ["The slab of CdO carries a field, by which its levels are put 0.18 eV lower at the interface than in its middle. The values are less sure for that.", "r²SCAN all but closes CdO's gap, so its edges are less sure.", "In r²SCAN's narrower gaps the two crystals' bands overlap, so charge that passes between them may make the offsets too small."]}, "run_times": ["structure search with the learned potential PET-MAD and D3 (148 atoms): 235 s on 16 vCPUs (AMD EPYC).", "r²SCAN+rVV10 potentials and edges of a bulk crystal in our DFT code, 2 runs (2 to 24 atoms): 6 to 7 s each on 16 vCPUs (AMD EPYC).", "HSE06 band edges of a bulk crystal in our DFT code (2 atoms): 5 s on 16 vCPUs (AMD EPYC).", "HSE06 band edges of a bulk crystal in our DFT code (24 atoms): 18 s on 60 vCPUs (AMD EPYC).", "r²SCAN+rVV10 relaxation of a slab in our DFT code, 3 runs (48 to 148 atoms): 34 to 205 s each on 16 vCPUs (AMD EPYC, Intel Xeon).", "r²SCAN+rVV10 single point of a slab in our DFT code, 3 runs (48 to 148 atoms): 31 to 433 s each on 16 vCPUs (AMD EPYC, Intel Xeon)."]}